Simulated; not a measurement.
{"title": "Ordered monolayers of R–PO(OH)₂ (R = 1H,1H,2H,2H-perfluorodecyl) on bare Ru(10-10)", "method": "Plane-wave PAW DFT in VASP 6.6.1, at 0 K with no vibrations. rev-vdW-DF2 relaxed the structures, and r²SCAN+rVV10, optB88-vdW and BEEF-vdW are single points on those. The three vdW-DFs use VASP's recommended PAW datasets at 500 eV, and r²SCAN+rVV10 harder ones at 600 eV. The single points have real-space projectors, a dipole correction and on a metal a finer mesh of k-points than the relaxations. Smearing is Gaussian, of 0.15 eV on a metal and otherwise 0.03, and energies are extrapolated to none. At each density, rigid molecules with extended chains were packed from random starts, the learned potential PET-MAD-S with D3 relaxed and varied the best of those, and DFT relaxed the lowest few. The free molecule is the lowest of up to four conformers, with its chain extended. A second search on the potential began from the lowest arrangements of the heads and their protons that it had found with ethyl tails.", "known_errors": "This kind of calculation missed our marks against measured monolayers, each of which was compared at its measured density, or else at the one with the lowest energy per molecule. For 33 layers the change of work function was off by 0.5 to 0.6 eV (69 to 87%, by the functional), mostly too negative, which is about as poor as guessing one value. Only 8 of those were measured from a clean face, and there rev-vdW-DF2 was off by 0.4 eV (56%). The tilts of 22 were off by 23° (109%), mostly too large. The thicknesses of 13 were off by 18%, and the densities of 18 by 19%, both mostly too small. The energies are unchecked. A second, harder search of 55 random layers found a packing over 0.1 eV lower for 3 of them, by up to 0.3 eV (16%). It moved their changes of work function, which depend strongly on the packing, by about 0.14 eV (12%) on average, and by up to 1.6 eV. Finer k-points moved 16 layers' energies by at most 0.02 eV (0.3% on average). The layer is a perfect crystal with at most three molecules in its cell, on a flat face. So small a cell can space the heads unevenly, which overstates a layer's crowding. A real layer has disordered chains, domains and pinholes, and may rebuild the face, as thiolates do on Cu, Ag and Au by binding adatoms. The search started from the stated form of the head, with acidic protons free to move, so another form may be lower. No barrier to forming the layer, or to its falling apart, was calculated. The energies leave out the entropy that a gas loses on binding, and any solvent, so they don't by themselves say which density forms. ", "face": {"name": "bare Ru(10-10)", "made": "The slab was cut from the bulk crystal, with 8 atomic layers. The lowest 4 are held at the bulk's places. It keeps the lattice constants of r²SCAN+rVV10, and was relaxed again in each layer's own cell.", "caveat": "In r²SCAN+rVV10 this slab is slightly lower with weak magnetic moments, which are probably an artefact of the functional. The values here are with no spin."}, "molecule": {"formula": "C₁₀H₆F₁₇O₃P", "smiles": "OP(=O)(O)CCC(F)(F)C(F)(F)C(F)(F)C(F)(F)C(F)(F)C(F)(F)C(F)(F)C(F)(F)F", "R": "1H,1H,2H,2H-perfluorodecyl"}, "equation": "R–PO(OH)₂ → RPO₃H* + ½ H₂", "notation": "* marks what is on the face, and a negative energy is downhill from the clean face and the gas. A tilt is from the face's normal, and the thickness runs from the clean face's highest atom to each molecule's highest, both other than H, and is averaged over the cell's molecules. The change of work function is that of the vacuum level over the face, against that under the slab.", "layers": [{"molecules_per_nm²": 3.49, "area_per_molecule_Å²": 28.7, "molecules_in_the_cell": 2, "k_points": "4×8", "energy_of_the_equation_per_molecule_eV": {"rev-vdW-DF2": -3.01, "r²SCAN+rVV10": -3.41, "BEEF-vdW": -2.79}, "energy_per_area_in_rev-vdW-DF2_eV_per_nm²": -10.5, "change_of_work_function_eV": {"rev-vdW-DF2": 0.19, "r²SCAN+rVV10": 0.28, "BEEF-vdW": 0.4}, "work_function_of_the_clean_slab_eV": {"rev-vdW-DF2": 5.04, "r²SCAN+rVV10": 4.83, "BEEF-vdW": 4.96}, "tilt_of_each_tail_degrees": [36, 33], "thickness_Å": 15.1, "gauche_bonds_within_the_cell's_tails": 0, "each_molecule's_bonds_to_the_face_Å": ["O–Ru 2.04, O–Ru 2.06", "O–Ru 2.11, O–Ru 2.14"], "packings_relaxed_with_the_potential": 236, "DFT's_other_packings_above_it_eV_per_molecule": [0.09, 0.3, 0.36], "notes_on_the_results": {"doubts": ["optB88-vdW gave no energy, since one of its runs didn't converge or stopped."]}}, {"molecules_per_nm²": 2.91, "area_per_molecule_Å²": 34.4, "molecules_in_the_cell": 1, "k_points": "6×8", "energy_of_the_equation_per_molecule_eV": {"rev-vdW-DF2": -2.94, "r²SCAN+rVV10": -3.28, "optB88-vdW": -3.49, "BEEF-vdW": -2.79}, "energy_per_area_in_rev-vdW-DF2_eV_per_nm²": -8.5, "change_of_work_function_eV": {"rev-vdW-DF2": 0.35, "r²SCAN+rVV10": 0.41, "optB88-vdW": 0.4, "BEEF-vdW": 0.55}, "work_function_of_the_clean_slab_eV": {"rev-vdW-DF2": 5.05, "r²SCAN+rVV10": 4.84, "optB88-vdW": 5.04, "BEEF-vdW": 4.96}, "tilt_of_each_tail_degrees": [44], "thickness_Å": 13.9, "gauche_bonds_within_the_cell's_tails": 0, "each_molecule's_bonds_to_the_face_Å": ["O–Ru 2.10, O–Ru 2.11"], "packings_relaxed_with_the_potential": 240, "DFT's_other_packings_above_it_eV_per_molecule": [0.04, 0.17, 0.17]}, {"molecules_per_nm²": 2.49, "area_per_molecule_Å²": 40.1, "molecules_in_the_cell": 2, "k_points": "5×5", "energy_of_the_equation_per_molecule_eV": {"rev-vdW-DF2": -2.91, "optB88-vdW": -3.45, "BEEF-vdW": -2.66}, "energy_per_area_in_rev-vdW-DF2_eV_per_nm²": -7.3, "change_of_work_function_eV": {"rev-vdW-DF2": 0.04, "optB88-vdW": 0.06, "BEEF-vdW": 0.19}, "work_function_of_the_clean_slab_eV": {"rev-vdW-DF2": 5.03, "r²SCAN+rVV10": 4.82, "optB88-vdW": 5.03, "BEEF-vdW": 4.95}, "tilt_of_each_tail_degrees": [50, 51], "thickness_Å": 12.1, "gauche_bonds_within_the_cell's_tails": 1, "each_molecule's_bonds_to_the_face_Å": ["O–Ru 2.03, O–Ru 2.04", "O–Ru 2.06, O–Ru 2.14"], "packings_relaxed_with_the_potential": 240, "DFT's_other_packings_above_it_eV_per_molecule": [0.11, 0.19, 0.23], "doubts": ["Some of these results are doubtful; see the notes after them."], "notes_on_the_results": {"doubts": ["r²SCAN+rVV10 gave no energy, since one of its runs didn't converge or stopped."]}}], "between_the_densities": {"molecules_per_nm²_with_the_lowest_energy_per_molecule": {"rev-vdW-DF2": 3.49, "BEEF-vdW": 3.49}, "one_density_is_within_0.05_eV_of_the_lowest_in_every_method": true, "energy_of_each_added_molecule_eV": {"from 2.49 to 2.91 per nm²": {"rev-vdW-DF2": -3.1, "BEEF-vdW": -3.6}, "from 2.91 to 3.49 per nm²": {"rev-vdW-DF2": -3.4, "BEEF-vdW": -2.8}}, "note": "An added molecule's energy is a small difference between two layers, which magnifies their errors several times."}, "structure_of_one_layer": {"molecules_per_nm²": 3.49, "cell_Å": [[-10.788, 4.252, 0.0], [-2.697, -4.252, 0.0], [0.0, 0.0, 42.0]], "atoms_Å": ["Ru -2.70 -3.19 1.00 held", "Ru -1.35 -1.06 1.78 held", "Ru -12.14 1.06 3.34 held", "Ru -10.79 3.19 4.11 held", "Ru -10.79 1.07 5.73", "Ru -9.44 3.19 6.50", "Ru -9.44 1.07 8.02", "Ru -8.09 3.20 8.80", "Ru -10.79 1.06 1.00 held", "Ru -9.44 3.19 1.78 held", "Ru -9.44 1.06 3.34 held", "Ru -8.09 3.19 4.11 held", "Ru -8.09 1.06 5.72", "Ru -9.44 -1.06 6.51", "Ru -6.74 1.07 8.03", "Ru -8.07 -1.07 8.78", "Ru -8.09 1.06 1.00 held", "Ru -9.44 -1.06 1.78 held", "Ru -6.74 1.06 3.34 held", "Ru -8.09 -1.06 4.11 held", "Ru -5.40 1.07 5.72", "Ru -6.74 -1.06 6.50", "Ru -4.05 1.06 8.03", "Ru -5.40 -1.07 8.72", "Ru -5.39 1.06 1.00 held", "Ru -6.74 -1.06 1.78 held", "Ru -4.05 1.06 3.34 held", "Ru -5.39 -1.06 4.11 held", "Ru -2.70 1.06 5.72", "Ru -4.05 -1.07 6.49", "Ru -4.05 -3.21 8.02", "Ru -2.72 -1.05 8.78", "Ru -2.70 1.06 1.00 held", "Ru -4.05 -1.06 1.78 held", "Ru -4.05 -3.19 3.34 held", "Ru -2.70 -1.06 4.11 held", "Ru -2.69 -3.19 5.72", "Ru -1.35 -1.07 6.50", "Ru -12.14 1.05 8.01", "Ru -10.79 3.20 8.80", "O -2.71 -1.45 10.78", "P -1.41 -1.64 11.60", "O -0.12 -1.30 10.84", "O -1.33 -3.11 12.18", "C -1.56 -0.55 13.02", "C -2.88 -0.72 13.78", "C -3.06 0.45 14.74", "F -3.28 1.62 14.03", "F -1.91 0.63 15.47", "C -4.25 0.26 15.74", "F -5.41 0.30 15.02", "F -4.11 -0.99 16.30", "C -4.33 1.30 16.91", "F -4.39 2.55 16.36", "F -3.19 1.19 17.65", "C -5.56 1.12 17.87", "F -6.70 1.35 17.15", "F -5.58 -0.17 18.32", "C -5.56 2.08 19.12", "F -4.38 1.94 19.79", "F -5.66 3.36 18.64", "C -6.73 1.83 20.14", "F -6.60 0.57 20.65", "F -7.92 1.94 19.48", "C -6.75 2.83 21.35", "F -5.59 2.71 22.05", "F -6.86 4.11 20.87", "C -7.92 2.62 22.37", "F -9.12 2.77 21.77", "F -7.86 1.40 22.94", "F -7.81 3.56 23.33", "H -0.93 -3.81 11.59", "H -1.48 0.46 12.58", "H -0.69 -0.70 13.68", "H -2.89 -1.66 14.35", "H -3.74 -0.72 13.09", "O -7.98 3.41 10.93", "P -6.67 2.98 11.64", "O -5.39 3.40 10.88", "O -6.70 1.43 11.97", "C -6.53 3.77 13.25", "C -7.69 3.51 14.22", "C -7.65 4.56 15.33", "F -7.71 5.83 14.78", "F -6.46 4.48 16.01", "C -8.83 4.43 16.35", "F -10.00 4.53 15.64", "F -8.75 3.18 16.90", "C -8.86 5.50 17.50", "F -9.03 6.72 16.90", "F -7.67 5.47 18.16", "C -10.00 5.31 18.57", "F -11.21 5.43 17.94", "F -9.88 4.07 19.12", "C -9.95 6.37 19.73", "F -8.84 6.11 20.49", "F -9.83 7.59 19.15", "C -11.22 6.42 20.67", "F -11.90 5.25 20.59", "F -12.04 7.42 20.23", "C -10.91 6.67 22.19", "F -10.43 5.51 22.72", "F -9.97 7.64 22.33", "C -12.16 7.11 23.02", "F -12.52 8.38 22.72", "F -13.21 6.29 22.80", "F -11.84 7.06 24.34", "H -7.14 0.79 11.35", "H -6.45 4.84 13.02", "H -5.57 3.45 13.68", "H -7.62 2.52 14.69", "H -8.67 3.59 13.73"]}, "run_times": ["rev-vdW-DF2 relaxation of a molecule in VASP, with the learned potential PET-MAD-S choosing the steps, 3 runs (37 atoms): 749 to 2,086 s each on 32 vCPUs (AMD EPYC).", "single points of a molecule in VASP, in rev-vdW-DF2, optB88-vdW, BEEF-vdW (37 atoms): 1,159 s on 32 vCPUs (AMD EPYC).", "single points of a molecule in VASP, in r²SCAN+rVV10 (37 atoms): 684 s on 32 vCPUs (AMD EPYC).", "rev-vdW-DF2 relaxation of a molecule in VASP, with the learned potential PET-MAD-S choosing the steps (2 atoms): 160 s on 8 vCPUs (AMD EPYC).", "single points of a molecule in VASP, in rev-vdW-DF2, optB88-vdW, BEEF-vdW (2 atoms): 206 s on 8 vCPUs (AMD EPYC).", "single points of a molecule in VASP, in r²SCAN+rVV10 (2 atoms): 183 s on 8 vCPUs (AMD EPYC).", "search over packings with the learned potential PET-MAD-S and D3, 12 runs (64 to 128 atoms): 329 to 1,229 s each on 32 vCPUs (AMD EPYC, Intel Xeon).", "rev-vdW-DF2 relaxation in VASP, with the learned potential PET-MAD-S choosing the steps, 16 runs (56 to 128 atoms): 2,459 to 35,095 s each on 32 vCPUs (AMD EPYC, Intel Xeon).", "rev-vdW-DF2 relaxation in VASP, with the learned potential PET-MAD-S choosing the steps, 4 runs (24 to 40 atoms): 1,508 to 2,966 s each on 16 vCPUs (AMD EPYC).", "single points in VASP, in rev-vdW-DF2, optB88-vdW, BEEF-vdW, 6 runs (56 to 128 atoms): 4,587 to 21,164 s each on 32 vCPUs (AMD EPYC, Intel Xeon).", "single points in VASP, in r²SCAN+rVV10, 5 runs (24 to 112 atoms): 3,759 to 12,297 s each on 32 vCPUs (AMD EPYC, Intel Xeon).", "single points in VASP, in rev-vdW-DF2, with spin, 3 runs (60 to 128 atoms): 2,058 to 6,632 s each on 32 vCPUs (AMD EPYC, Intel Xeon).", "single points in VASP, in rev-vdW-DF2, optB88-vdW, BEEF-vdW, 2 runs (24 to 40 atoms): 4,546 to 18,435 s each on 16 vCPUs (AMD EPYC, Intel Xeon).", "search over packings with the learned potential PET-MAD-S and D3, 6 runs (36 to 60 atoms): 149 to 502 s each on 16 vCPUs (AMD EPYC, Intel Xeon)."]}